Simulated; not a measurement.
{"material": "F-43m AlP(111)A on P-3m1 AgScSe₂(0001)", "family": "junctions of semiconductors and insulators", "design": {"substrate": "AgScSe2", "film": "AlP", "fit": 1}, "method": "One abrupt interface between two stoichiometric slabs in vacuum, at 0 K, with the film strained to the substrate. Each crystal was relaxed beforehand in r²SCAN+rVV10 in VASP. The learned potential PET-MAD ranked its faces and endings, and with D3 chose the arrangement, and but for a ferromagnet set the film's thinning and inner displacements and each slab's far face, which DFT holds as they are. r²SCAN+rVV10 in our DFT code (PAW, 480 eV, dipole correction) relaxed up to 6 Å on each side of the interface, and the same atoms of each slab alone, for up to three pairs of endings. The values are those of the pair with the highest work of separation less what its two cuts cost in the potential. Band edges are those of the unstrained bulk crystals in HSE06, plus any spin–orbit shift from r²SCAN in VASP, lined up by the atoms' potentials in each slab's middle, and followed to the interface along any field there.", "check_against_measurements": {"summary": "The valence offsets were compared with published measurements on 103 pairs, whatever face was measured, and the conduction offsets on 40, many of them derived from measured gaps. They were 0.91 and 0.93 eV off (root mean square). Half of the valence offsets were within 0.38 eV, but 19 missed by over 1 eV, and the worst by 3.9 eV. Sorted afterwards, those with a face that is said to be made neutral by a partly filled plane, or with a warning of a field, did no better than predicting no change, and those with a gap of over 6 eV were about 1.2 eV off. The work and the dipole are unchecked. About a fifth of the library was added after this comparison: most of its magnets, ordered alloys and semimetals, every crystal of over 24 atoms, and those with Pr, Nd or a noble gas.", "properties": {"valence offset": {"bar": "missed, with a mean error in a change of 0.92 eV, against a bar of 0.35 and 1.76 for predicting no change", "least_change_taken_as_resolved": "0.95 eV"}, "conduction offset": {"bar": "missed, with a mean error in a change of 0.70 eV, against a bar of 0.35 and 1.42 for predicting no change", "least_change_taken_as_resolved": "0.95 eV"}}}, "warnings": ["AgScSe₂'s bare levels, and so the dipole, are those of its partly filled plane, and may be far from a real surface's.", "AlP's bare levels, and so the dipole, are those of its partly filled plane, and may be far from a real surface's.", "Nothing tests whether the two crystals would react, or whether this interface could be grown. Other faces, endings or oxygen contents can give very different values."], "caution": "Some of these results are doubtful; see the notes after them.", "substrate": {"formula": "AgScSe2", "space_group": "P-3m1", "lattice_lengths_A": [3.885, 3.885, 6.591], "face": "(0001)", "cells_in_the_ending": 2, "outer_planes_before_relaxing": "Ag, Se₂ at 1.8 Å", "hse06_gap_eV": 1.35, "spin_orbit_coupling_included": true, "bare_ionisation_energy_eV": 4.47, "bare_electron_affinity_eV": 3.12}, "film": {"formula": "AlP", "space_group": "F-43m", "lattice_lengths_A": [5.464, 5.464, 5.464], "face": "(111)A", "cells_in_the_ending": 4, "outer_planes_before_relaxing": "Al₃, P₄ at 0.8 Å", "hse06_gap_eV": 2.27, "spin_orbit_coupling_included": false, "bare_ionisation_energy_eV": 5.43, "bare_electron_affinity_eV": 3.16}, "fit": "4 cells of AlP(111)A on 4 of AgScSe₂(0001), with [1-10] along [11-20], in 52.3 Å² and 120 atoms; the film is strained by +0.6% and +0.6% in the plane and −0.2% along its normal", "values": {"valence_offset_eV": -0.03, "conduction_offset_eV": 0.88, "work_of_separation_J_per_m2": 1.53, "shortest_distance_across_A": 2.33, "interface_dipole_eV": 0.92, "alignment": "between types I and II, as the two valence edges are nearly level"}, "standard_errors": {}, "definitions": {"valence_offset_eV": "The film's valence edge less the substrate's.", "conduction_offset_eV": "The film's conduction edge less the substrate's.", "work_of_separation_J_per_m2": "The energy to part the interface into two relaxed slabs, with the film still strained.", "shortest_distance_across_A": "The shortest distance between an atom of the substrate and one of the film.", "interface_dipole_eV": "How far joining raises the film's levels against the substrate's, from where a common vacuum level puts them."}, "search": ["the learned potential PET-MAD, with D3's dispersion, relaxed 32 placings of 2 pairs of endings, and has a work of separation of 1.62 J/m² for this one", "AgScSe₂(0001) is made neutral by a partly filled outer plane, and ends, before relaxing and in 2 cells of its face, in Ag, Se₂ at 1.8 Å", "AlP(111)A is made neutral by a partly filled outer plane, and ends, before relaxing and in 4 cells of its face, in Al₃, P₄ at 0.8 Å"], "other_endings": ["in the same DFT with AlP ending in P, Al₄ at 2.4 Å, which ranks 0.98 J/m² behind: valence offset −1.29 eV, conduction offset −0.37 eV, dipole +0.80 eV and work of separation 0.75 J/m²"], "bonding": "shortest distance across 2.33 Å (P–Ag, the film's atom first); contacts within 1.17 times their covalent radii and 0.7 Å of both atoms' shortest: P–Ag 5.7 per nm² at 2.33–2.40 Å, Al–Se 5.7 per nm² at 2.50–2.61 Å, Al–Ag 3.8 per nm² at 2.81 Å", "structure": {"cell_A": [[-7.77, 0.0, 0.0], [3.885, -6.729, 0.0], [0.0, 0.0, 60.48]], "symbols": "Ag Se Se Sc Sc Se Se Ag Ag Se Se Sc Sc Se Se Ag Ag Se Se Sc Sc Se Se Ag Ag Se Se Sc Sc Se Se Ag Ag Se Se Sc Sc Se Se Ag Ag Se Se Sc Sc Se Se Ag Ag Se Se Sc Sc Se Se Ag Ag Se Se Sc Sc Se Se Ag Al P P P P Al Al Al Al P P P P Al Al Al Al P P P P Al Al Al Al P P P P Al Al Al Al P P P P Al Al Al Al P P P P Al Al Al Al P P P P Al Al Al", "substrate_atoms": 64, "positions_from_the_learned_potential_A": [[1.92, -3.37, 6.65], [-1.98, -1.13, 7.98], [-3.85, -4.46, 7.98], [1.91, -3.38, 9.57], [-1.9, -3.33, 9.48], [0.0, -2.24, 11.08], [-1.94, -5.6, 11.01], [1.94, -3.36, 12.81], [-1.94, -3.36, 12.81], [-1.94, -1.12, 14.57], [-3.89, -4.49, 14.57], [1.94, -3.36, 16.11], [-1.94, -3.36, 16.11], [-0.0, -2.24, 17.64], [-1.94, -5.61, 17.64], [1.94, -3.36, 19.4], [-1.94, -3.36, 19.4], [-1.94, -1.12, 21.16], [-3.89, -4.49, 21.16], [1.94, -3.36, 22.7], [-1.94, -3.36, 22.7], [-0.0, -2.24, 24.24], [-1.94, -5.61, 24.24], [1.94, -3.36, 25.99], [-1.94, -3.36, 25.99], [-1.9, -1.11, 27.76], [-3.87, -4.51, 27.82], [-5.79, -3.34, 29.31], [-1.95, -3.33, 29.3], [0.01, -2.26, 30.84], [-1.84, -5.67, 30.85], [-3.88, -4.38, 32.0], [-0.02, -0.0, 6.65], [-0.03, -4.5, 7.98], [-5.79, -1.09, 7.98], [-0.04, -0.02, 9.57], [0.04, -6.7, 9.48], [1.94, -5.61, 11.08], [-3.88, -2.24, 11.01], [0.0, 0.0, 12.81], [-0.0, -6.73, 12.81], [-0.0, -4.49, 14.57], [-5.83, -1.12, 14.57], [0.0, 0.0, 16.11], [-0.0, -6.73, 16.11], [1.94, -5.61, 17.64], [-3.89, -2.24, 17.64], [0.0, 0.0, 19.4], [-0.0, -6.73, 19.4], [-0.0, -4.49, 21.16], [-5.83, -1.12, 21.16], [0.0, 0.0, 22.7], [-0.0, -6.73, 22.7], [1.94, -5.61, 24.24], [-3.89, -2.24, 24.24], [0.0, 0.0, 25.99], [-0.0, -6.73, 25.99], [0.01, -4.45, 27.77], [-5.85, -1.11, 27.76], [-7.76, -0.0, 29.34], [0.01, -6.73, 29.17], [1.87, -5.67, 30.86], [-3.87, -2.11, 30.67], [-3.86, -2.23, 33.52], [-5.81, -1.17, 53.83], [-7.65, -0.1, 52.95], [-3.96, -0.11, 52.94], [-5.81, -3.3, 52.95], [-1.92, -3.41, 53.11], [-3.72, -2.38, 52.07], [-0.12, -2.38, 52.08], [-1.92, -5.49, 52.07], [1.96, -5.65, 52.44], [1.96, -5.66, 49.97], [-1.92, -5.65, 49.73], [0.02, -2.3, 49.74], [-3.86, -2.3, 49.73], [-5.81, -1.17, 49.02], [-1.92, -1.17, 49.02], [-3.86, -4.54, 49.02], [0.02, -4.54, 49.02], [0.02, -4.54, 46.65], [-3.86, -4.54, 46.65], [-1.92, -1.17, 46.65], [-5.81, -1.17, 46.65], [0.02, -0.05, 45.87], [-3.86, -0.05, 45.87], [1.96, -3.42, 45.87], [-1.92, -3.42, 45.87], [-1.92, -3.42, 43.5], [1.96, -3.42, 43.5], [-3.86, -0.05, 43.5], [0.02, -0.05, 43.5], [1.96, -5.66, 42.72], [-1.92, -5.66, 42.72], [0.02, -2.3, 42.72], [-3.86, -2.3, 42.72], [-3.86, -2.3, 40.35], [0.02, -2.3, 40.35], [-1.92, -5.66, 40.35], [1.96, -5.66, 40.35], [0.02, -4.54, 39.57], [-3.86, -4.54, 39.57], [-1.92, -1.17, 39.57], [-5.81, -1.17, 39.57], [-5.81, -1.18, 37.2], [-1.93, -1.19, 37.2], [-3.87, -4.54, 37.19], [0.02, -4.52, 37.25], [-1.92, -3.43, 36.42], [1.96, -3.43, 36.41], [-3.87, -0.02, 36.49], [0.02, -0.06, 36.44], [0.01, -0.07, 34.03], [0.01, -6.72, 34.16], [1.9, -3.46, 34.05], [-1.87, -3.46, 34.05], [0.01, -2.34, 33.32], [-1.85, -5.69, 33.41], [1.87, -5.68, 33.41]], "relaxed_positions_A": [[1.92, -3.37, 6.65], [-1.98, -1.13, 7.98], [-3.85, -4.46, 7.98], [1.91, -3.38, 9.57], [-1.9, -3.33, 9.48], [0.0, -2.24, 11.08], [-1.94, -5.6, 11.01], [1.94, -3.36, 12.81], [-1.94, -3.36, 12.81], [-1.94, -1.12, 14.57], [-3.89, -4.49, 14.57], [1.94, -3.36, 16.11], [-1.94, -3.36, 16.11], [0.0, -2.24, 17.64], [-1.94, -5.61, 17.64], [1.94, -3.36, 19.4], [-1.94, -3.36, 19.4], [-1.94, -1.12, 21.16], [-3.89, -4.49, 21.16], [1.94, -3.36, 22.7], [-1.94, -3.36, 22.7], [0.0, -2.24, 24.24], [-1.94, -5.61, 24.24], [1.94, -3.36, 25.99], [-1.94, -3.36, 25.99], [-1.89, -1.12, 27.73], [-3.88, -4.51, 27.8], [-5.79, -3.35, 29.32], [-1.96, -3.35, 29.32], [0.01, -2.26, 30.84], [-1.84, -5.67, 30.83], [-3.87, -4.38, 31.98], [-0.02, -0.0, 6.65], [-0.03, -4.5, 7.98], [-5.79, -1.09, 7.98], [-0.04, -0.02, 9.57], [0.04, -6.7, 9.48], [1.94, -5.61, 11.08], [-3.88, -2.24, 11.01], [0.0, 0.0, 12.81], [0.0, -6.73, 12.81], [0.0, -4.49, 14.57], [-5.83, -1.12, 14.57], [0.0, 0.0, 16.11], [0.0, -6.73, 16.11], [1.94, -5.61, 17.64], [-3.89, -2.24, 17.64], [0.0, 0.0, 19.4], [0.0, -6.73, 19.4], [0.0, -4.49, 21.16], [-5.83, -1.12, 21.16], [0.0, 0.0, 22.7], [0.0, -6.73, 22.7], [1.94, -5.61, 24.24], [-3.89, -2.24, 24.24], [0.0, 0.0, 25.99], [0.0, -6.73, 25.99], [0.01, -4.45, 27.74], [-5.86, -1.12, 27.73], [-7.76, -0.0, 29.34], [0.01, -6.73, 29.15], [1.86, -5.67, 30.83], [-3.88, -2.11, 30.66], [-3.87, -2.27, 33.56], [-5.81, -1.16, 53.85], [-7.66, -0.1, 52.96], [-3.97, -0.1, 52.96], [-5.81, -3.3, 52.97], [-1.93, -3.41, 53.13], [-3.73, -2.37, 52.09], [-0.13, -2.37, 52.1], [-1.93, -5.49, 52.09], [1.96, -5.65, 52.45], [1.96, -5.66, 49.98], [-1.93, -5.65, 49.75], [0.01, -2.3, 49.75], [-3.86, -2.3, 49.75], [-5.81, -1.17, 49.04], [-1.93, -1.17, 49.04], [-3.87, -4.54, 49.04], [0.01, -4.54, 49.04], [0.01, -4.54, 46.67], [-3.87, -4.54, 46.67], [-1.93, -1.17, 46.67], [-5.81, -1.17, 46.67], [0.01, -0.05, 45.89], [-3.87, -0.05, 45.89], [1.96, -3.42, 45.89], [-1.93, -3.42, 45.89], [-1.93, -3.42, 43.52], [1.96, -3.42, 43.52], [-3.87, -0.05, 43.52], [0.01, -0.05, 43.52], [1.96, -5.66, 42.74], [-1.93, -5.66, 42.74], [0.01, -2.29, 42.74], [-3.87, -2.29, 42.74], [-3.87, -2.29, 40.37], [0.01, -2.29, 40.37], [-1.93, -5.66, 40.37], [1.96, -5.66, 40.37], [0.01, -4.54, 39.59], [-3.87, -4.54, 39.59], [-1.93, -1.17, 39.59], [-5.81, -1.17, 39.59], [-5.81, -1.18, 37.22], [-1.93, -1.18, 37.22], [-3.87, -4.53, 37.2], [0.01, -4.52, 37.26], [-1.92, -3.43, 36.41], [1.95, -3.43, 36.42], [-3.87, -0.02, 36.49], [0.01, -0.06, 36.45], [0.01, -0.07, 34.03], [0.01, -6.75, 34.16], [1.88, -3.47, 34.05], [-1.85, -3.47, 34.05], [0.01, -2.34, 33.33], [-1.85, -5.68, 33.44], [1.87, -5.68, 33.44]], "largest_force_eV_per_A": 0.009}, "notes_on_the_results": {"known_limit": "The crystals have begun to react or mix, which the values include, where atoms have lost at least half of their shortest bonds to their own crystal and are bonded to the other: 1 Ag of AgScSe₂ (from Se to P). Where a line on other endings gives only their values, their warnings weren't printed. Such an ending may have a field, charge in its bands, next to no gap or rearranged atoms, as about half of those in a test of junctions did. Our DFT code often warns that a k-mesh, which is shifted off Γ, lacks the crystal's symmetry. For 107 bulk crystals with that warning, the HSE06 gaps were within 0.1 eV of VASP's. Its effect on the slabs is untested.", "warnings": ["The interface has rearranged, moving an atom of Ag in AgScSe₂ by 2.5 Å. The work includes that, and another search could end elsewhere."]}, "run_times": ["structure search with the learned potential PET-MAD and D3 (120 atoms): 251 s on 16 vCPUs (Intel Xeon).", "r²SCAN+rVV10 potentials and edges of a bulk crystal in our DFT code, 2 runs (2 to 4 atoms): 3 to 12 s each on 16 vCPUs (AMD EPYC).", "HSE06 band edges of a bulk crystal in our DFT code, 2 runs (2 to 4 atoms): 4 to 14 s each on 16 vCPUs (AMD EPYC).", "r²SCAN+rVV10 relaxation of a slab in our DFT code, 5 runs (56 to 120 atoms): 70 to 636 s each on 16 vCPUs (AMD EPYC, Intel Xeon).", "r²SCAN+rVV10 single point of a slab in our DFT code, 5 runs (56 to 120 atoms): 17 to 467 s each on 16 vCPUs (AMD EPYC, Intel Xeon)."]}